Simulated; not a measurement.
{"property": "binding of a point defect to a dislocation", "host": "Ta", "host_structure": "bcc", "dislocation": "1/2⟨111⟩ 71° mixed dislocation", "burgers_vector": "1/2⟨111⟩, 2.84 Å long", "line": "⟨111⟩", "glide_plane": "{110}", "defect": "Mo in place of Ta", "series": ["Substitutes for Ta, and its vacancy, at the 1/2⟨111⟩ 71° mixed dislocation in Ta, by defect", "Mo in place of Ta at the dislocations of Ta, by dislocation", "Substitutional Mo at the 1/2⟨111⟩ 71° mixed dislocation in bcc elements, by host"], "definition": "The defect's energy in the perfect crystal less that at its best place found at the core, each over the same cell without it, so that a positive value means attraction. The defect is defined by the atoms added and removed, and may take any shape.", "cell": "A periodic cell of 414 atoms, 8.5 Å long along the line, has two straight dislocations of opposite sign. Each lies 19 Å from the nearest other, and the cell was strained to cancel its mean normal stresses across the line, which leaves shear stresses of up to 0.2 GPa. One dislocation takes the defect.", "method": "Plane-wave PAW DFT in our DFT code, at 0 K, with no vibrations or spin–orbit coupling. Every run has a cutoff of 330 eV (the middle of its fade, and below the program's default for many elements), with our DFT code's larger frozen core for Ta, and Gaussian smearing of 0.25 eV. PBEsol relaxed the structures, at its own lattice. The values in r²SCAN and RPBE are single points on those, scaled to each one's own volume. Each supercell's energy follows our DFT code's search for lower electronic states, magnetic ones included. The reference is a perfect supercell of 216 atoms with the same length along the line. Forces are under 0.02 eV/Å, with the atoms over 11 Å across the line from the defect held, on a 1×1×2 k-mesh that is shifted by a quarter step. Half-shifted meshes of 2×2×7 and 3×3×7 in the two cells, run from the same moments with no new search, change PBEsol's binding by -0.01 eV, which is added to each method's value. They also decide between places within 0.08 eV.", "search": "At the core the learned potential PET-MAD made 33 relaxations, from unlike sites and from random leaps. DFT relaxed 6 structures: the lowest of those and some sites picked for their strain or bonding. The perfect crystal was searched likewise, with 1 in DFT.", "known_errors": "This kind of calculation narrowly missed its check against measurements. r²SCAN gave 9 of 13 bindings within a factor of 1.5 (median error 18%), while H in Al, N in Fe, O in Ta and Ag in Al were 36 to 70% too weak. Differences between like cases had 13 of 16 signs right, but a median error of 53%, where 50% was allowed. That covers only the hosts Al, Fe, Ni, Cu, Ag, Ta and W. In a test with embedded-atom potentials, this cell bound a vacancy 14% more strongly in W and 15% more strongly in Fe than a cell over twice as wide. In 5 DFT repeats, a line at least half as long again changed the binding by 0.015 eV (3%) on average. In 11 random cases, a search twice as wide and from another seed changed none by over 0.03 eV (3%). On nine bindings in Al, Cu, Mo and W, eight of them in smaller cells, r²SCAN in VASP differed by 0.012 eV (2%) on average, and by at most 0.035 eV (9%). On 27 in Al, Nb and Ta it differed by 0.029 eV (4%) on average, and most for Fe, whose moments differed too: by 0.12 eV (14%) in Ta, and by 0.23 eV in Nb, where our DFT code found no binding. In 58 tests of r²SCAN, PBEsol and RPBE on small cells, these settings gave forces within 0.5% of those at 600 eV with the default cores.", "binding_energy_eV": {"PBEsol": 0.12, "r²SCAN": 0.13, "RPBE": 0.14}, "agreement": "All find attraction. They span 0.02 eV, or 15% of their mean size.", "by_place": {"about": "PBEsol's binding at each unlike place that it relaxed, on the relaxations' mesh, plus the finer meshes' change of the best place's binding. So the other rows can be 0.1 eV off.", "columns": ["x from the core's middle (Å)", "y", "the clean site's volume (% over the crystal's)", "nearest atoms", "binding (eV)"], "rows": [[0.0, -3.0, -4.0, "12 Ta at 2.66–3.26 Å", 0.12], [1.3, -5.3, -2.6, "14 Ta at 2.67–3.32 Å", 0.07], [1.2, -0.6, -4.3, "9 Ta at 2.53–3.01 Å", 0.05], [-1.2, -0.7, -4.4, "9 Ta at 2.52–3.00 Å", 0.05], [-2.6, -12.3, -0.2, "14 Ta at 2.76–3.31 Å", 0.0, "between the dislocations"], [-1.6, 1.9, 9.8, "10 Ta at 2.72–3.29 Å", -0.43]]}, "structures_in_PBEsol": {"about": "Of the main states. Atoms are given in Å from the guest, with z along the line, and at the core y normal to {110}. The crystal's nearest neighbours are 2.84 Å apart. A Löwdin charge depends on its basis, and suits only a comparison of the two places.", "clean_core": {"atoms_unlike_the_crystal's_by_common_neighbour_analysis_in_2.84_ang_of_line": {"other": 4}}, "at_the_core": {"ang_from_the_core's_middle": 3.0, "side": "the extra half-plane's (compressed)", "clean_site's_Voronoi_volume_percent_over_the_crystal's": -4.0, "nearest_atoms": "12 Ta at 2.66–3.26 Å", "ang_off_its_site": 0.01, "host_atoms_that_moved_over_0.3_bonds": 0, "Lowdin_charge_e": 0.09, "moment_added_to_the_cell_muB": 0.0, "atoms": ["Mo 0.00 0.00 0.00", "Ta -2.51 0.09 -0.88", "Ta 2.51 0.11 0.88", "Ta 1.29 -2.25 -0.95", "Ta -1.27 -2.27 0.95", "Ta -1.19 2.36 0.88", "Ta 1.17 2.37 -0.88", "Ta 0.00 -0.01 -2.81", "Ta 0.00 -0.01 2.81", "Ta -2.57 0.09 1.96", "Ta 2.57 0.12 -1.96", "Ta 1.31 -2.31 1.89", "Ta -1.30 -2.32 -1.89", "Ta -1.19 2.42 -1.96", "Ta 1.17 2.43 1.96"]}, "in_the_perfect_crystal": {"nearest_atoms": "14 Ta at 2.79–3.31 Å", "ang_off_its_site": 0.0, "host_atoms_that_moved_over_0.3_bonds": 0, "Lowdin_charge_e": 0.08, "moment_added_to_the_cell_muB": 0.0, "atoms": ["Mo 0.00 0.00 0.00", "Ta -1.31 -2.28 0.93", "Ta 1.31 2.28 -0.93", "Ta -1.31 2.28 0.93", "Ta 1.32 -2.28 -0.93", "Ta -2.63 0.00 -0.93", "Ta 2.63 0.00 0.93", "Ta 0.00 0.00 2.80", "Ta 0.00 0.00 -2.80", "Ta -1.35 -2.33 -1.91", "Ta 1.35 -2.33 1.91", "Ta 1.35 2.34 1.91", "Ta -2.70 0.00 1.91", "Ta -1.35 2.34 -1.91", "Ta 2.70 0.00 -1.91"]}}, "run_times": ["PBEsol relaxation of the host alone in the dipole's cell, with a search for lower electronic states, in our DFT code (414 atoms): 94 s on one H200.", "a search of a defect's sites and shapes, with the learned potential PET-MAD, 2 runs (216 to 414 atoms): 59 to 104 s each on 16 vCPUs (AMD EPYC, Intel Xeon).", "PBEsol relaxation of the defect in the dipole's cell, with a search for lower electronic states, in our DFT code, 6 runs (414 atoms): 87 to 92 s each on one H100.", "PBEsol single point of the host alone in the dipole's cell, on a finer mesh, in our DFT code (414 atoms): 33 s on one H200.", "PBEsol single point of the defect in the dipole's cell, on a finer mesh, in our DFT code, 3 runs (414 atoms): 30 s each on one H100.", "r²SCAN single point of the defect in the dipole's cell, with a search for lower electronic states, in our DFT code (414 atoms): 133 s on one H100.", "r²SCAN single point of the host alone in the dipole's cell, with a search for lower electronic states, in our DFT code (414 atoms): 128 s on one H100.", "RPBE single point of the defect in the dipole's cell, with a search for lower electronic states, in our DFT code (414 atoms): 72 s on one H100.", "RPBE single point of the host alone in the dipole's cell, with a search for lower electronic states, in our DFT code (414 atoms): 69 s on one H200.", "PBEsol relaxation of the host alone in the perfect supercell, with a search for lower electronic states, in our DFT code (216 atoms): 680 s on 16 vCPUs (AMD EPYC).", "PBEsol relaxation of the defect in the perfect supercell, with a search for lower electronic states, in our DFT code (216 atoms): 28 s on one H100.", "PBEsol single point of the host alone in the perfect supercell, on a finer mesh, in our DFT code (216 atoms): 20 s on one H200.", "PBEsol single point of the defect in the perfect supercell, on a finer mesh, in our DFT code (216 atoms): 20 s on one H100.", "r²SCAN single point of the defect in the perfect supercell, with a search for lower electronic states, in our DFT code (216 atoms): 41 s on one H100.", "r²SCAN single point of the host alone in the perfect supercell, with a search for lower electronic states, in our DFT code (216 atoms): 1,587 s on 16 vCPUs (AMD EPYC).", "RPBE single point of the defect in the perfect supercell, with a search for lower electronic states, in our DFT code (216 atoms): 25 s on one H100.", "RPBE single point of the host alone in the perfect supercell, with a search for lower electronic states, in our DFT code (216 atoms): 688 s on 16 vCPUs (AMD EPYC)."]}